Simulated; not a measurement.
{"property": "local vibrational modes of a defect", "host": "β-Si₃N₄", "formula": "Si3N4", "defect": "C on a site of N paired with Ge on a site of Si", "symbol": "C_N–Ge_Si", "charge": "-1", "space_group_of_the_host": "P6_3/m", "series": ["Local modes of C on a site of N paired with another defect, in β-Si₃N₄", "Local modes of C_N–Ge_Si in β-Si₃N₄, by charge", "Local modes of C_N–Ge_Si(-1) across hosts"], "method": "Every value is calculated by DFT, and not measured, in the plane-wave PAW program VASP 6.6.1, and is in the meta-GGA r²SCAN unless it's under another method's name. The cell has 84 sites, on the lattice of r²SCAN in our DFT code, with one mean-value k-point, a cutoff of 500 eV and the PAW files C_GW_new, Ge_d, N_GW_new and Si. Its charge has a uniform background, and its forces no correction for that. Each run began with a rough one in PBEsol, from neutral atoms, whose mismatch in charge can set off a BRMIX warning there. The form and spin that it starts from were the lowest at this charge in HSE06, in a search of many sites, shapes and spins in our DFT code, on an earlier build, in which this charge is stable for some Fermi levels. That leaves out states whose carrier spreads into the host's bands. Such a search misses a lower form in about 4% of cases. r²SCAN relaxed that start, and moved the light atom (C#1) by ±0.02 Å along three axes. The other force constants began as the perfect supercell's in r²SCAN, with guessed springs for new bonds. Those that a local mode needs were then calculated, by further moves along it, until at least 95% of it lay along calculated moves. That analysis is by our own code. To compare methods, the screened hybrid HSE06 and the GGAs PBEsol and RPBE were each set to relax the defect in that cell, and to move it there along the highest of those modes, up to three (only the highest of a degenerate set), allowing for a small change in their shape. All keep that one lattice. Each method's own would change its values. There is no dispersion term, spin–orbit coupling, temperature or zero-point expansion of the lattice.", "lab_check": "For modes of heavier atoms, r²SCAN passed a check against 45 measured lines in semiconductors, with none in an oxide. It found no mode for one. Its harmonic values of the rest were 2.0% off on average and 9% at worst, and its changes between defects in one host were 8% off, with the right sign in 269 of the 270 that were over 3%. HSE06 was about 2% off, and PBEsol and RPBE 3 to 4% too low. Over both H and heavier atoms, 45 isotope shifts were 4.6% off. Most of the measured lines were read in abstracts, reviews and tables, and no mode in a gap of the host's bands was among them.", "known_error": "In 95 defects in oxides, nitrides and other crystals with wide gaps, a cell of about twice this size changed local modes by 0.5% on average and 2.6% at most, but for one that relaxed otherwise. A 2×2×2 k-mesh changed those of about 120 defects by 0.2% on average and 3% at most. Harder PAW files at 950 eV changed 115 defects' modes by 0.5% on average and 7% at most. Moving every atom changed three defects' by at most 0.2%. A mode near a band's edge can count as local in one cell and not in another, and one can be missed if it's weakly localised, above all in a gap, or if it lies mostly on a displaced neighbour. Under 1,000 cm⁻¹ HSE06's values, which come from its forces, are now and then rough. ", "definitions": "A local mode here lies outside the perfect crystal's phonon bands (over 1% above their top, or in a gap and 2.5% clear of them), and has at least 30% of its kinetic energy on the light atoms and their neighbours. The defect's other atoms may have modes of their own, which are given apart, and only where they were calculated and lie over 2% above the bands. The point group is that of the atoms within about 3 Å of the defect, to 0.05 Å. Modes that it makes degenerate are given as one, at their mean, since the cell's shape and its k-points can split them, and can lower the point group too. Wavenumbers are harmonic unless they're called anharmonic, and are for each element's commonest isotope. Whether a mode shows in infrared absorption or Raman scattering isn't calculated. A light atom's force constants and own wavenumbers are with every other atom held, along its three principal axes, and aren't lines of a spectrum. Its quartiles are those of the wavenumbers among which its kinetic energy along that axis is shared once all atoms move. Inside the host's bands these are rough, since they rest mostly on the perfect crystal's force constants, and are no sharp lines. A small v is a vacancy.", "structure_in_r²SCAN": {"shape": "One Ge lies on a 4-fold site of Si, with 1 C at 1.80 Å and 3 N at 1.84 to 1.85 Å. One C lies on a 3-fold site of N, with 2 Si at 1.73 Å and 1 Ge at 1.80 Å. Those two atoms are 1.80 Å apart.", "point_group": "C1", "atoms_Å": {"C#1": "0.000 0.000 0.000", "Si#2": "0.196 -1.713 0.060", "Si#3": "-0.011 1.014 -1.403", "Ge#4": "-0.022 0.979 1.509"}, "largest_force_left_eV/Å": 0.007}, "electrons_in_r²SCAN": {"net_spin_μB": 0, "least_gap_within_one_spin_at_the_k_point_eV": 4.29, "energies_of_other_net_spins_above_it_unrelaxed_eV": {"2 μB": 4.44}}, "top_of_the_host's_phonon_bands_in_r²SCAN": "1121 cm⁻¹, from the force constants of a perfect cell of 168 sites. Those lack the long-range field of the longest longitudinal optical waves, which may lie higher, or in a gap. Without that field a gap among the optical bands can also close, and a mode in it then isn't listed.", "local_modes": [{"r²SCAN_wavenumber_cm⁻¹": 1196, "degeneracy": 1, "lies": "7% above the host's phonon bands", "shares_of_its_kinetic_energy": {"C#1": 0.76, "Si#2": 0.09, "Si#3": 0.05}, "moves_for_a_longest_of_1": {"C#1": "-0.06 0.96 -0.27", "Si#2": "0.03 -0.22 0.02", "Si#3": "0.00 -0.12 0.13"}, "changes_of_bonds_with_those_moves": {"C#1–Si#2": 1.19, "C#1–Si#3": -0.95, "C#1–Ge#4": -0.32}, "direction_of_C#1's_move": "75° from the c axis", "isotopes_in_r²SCAN": [{"change": "¹³C in place of ¹²C at C#1", "wavenumber_cm⁻¹": 1161, "shift_cm⁻¹": -34.7}], "by_method_cm⁻¹": {"r²SCAN": 1196, "HSE06": 1196, "PBEsol": 1176, "RPBE": 1189}, "methods'_range_as_%_of_their_mean": 1.6}], "light_atoms_in_r²SCAN": [{"atom": "C#1", "neighbours_Å": {"Si#2": 1.726, "Si#3": 1.731, "Ge#4": 1.799}, "principal_axes": [{"axis": "-0.06 0.98 -0.20", "force_constant_eV/Å²": 52.7, "own_wavenumber_cm⁻¹": 1093, "quartiles_cm⁻¹": [1200, 1200, 1200]}, {"axis": "0.02 -0.20 -0.98", "force_constant_eV/Å²": 40.9, "own_wavenumber_cm⁻¹": 963, "quartiles_cm⁻¹": [970, 1030, 1070]}, {"axis": "1.00 0.06 0.00", "force_constant_eV/Å²": 5.44, "own_wavenumber_cm⁻¹": 351, "quartiles_cm⁻¹": [240, 290, 380]}]}], "bonds_by_method_Å": {"mean from C#1 to Si#2 and Si#3": {"r²SCAN": 1.728, "HSE06": 1.73, "PBEsol": 1.734, "RPBE": 1.73}}, "host_crystal": {"primitive_cell_Å": ["0.0000 0.0000 -2.9061", "3.8027 -6.5865 0.0000", "-7.6055 0.0000 0.0000"], "supercell_matrices": {"84 sites": [[2, 1, 0], [2, -1, -1], [-2, 0, -1]]}}, "run_times": ["r²SCAN relaxation, force constants and local modes, in VASP, in the small cell (84 atoms): 585 s on 16 vCPUs (AMD EPYC).", "HSE06 relaxation and displacements, in VASP, in the small cell (84 atoms): 805 s on 16 vCPUs (AMD EPYC).", "PBEsol relaxation and displacements, in VASP, in the small cell (84 atoms): 129 s on 16 vCPUs (AMD EPYC).", "RPBE relaxation and displacements, in VASP, in the small cell (84 atoms): 259 s on 16 vCPUs (AMD EPYC).", "r²SCAN single point at another spin, in VASP, in the small cell (84 atoms): 82 s on 16 vCPUs (AMD EPYC)."]}